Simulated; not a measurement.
{"formula": "SrHfZn4", "space_group": "P6/mmm", "property": "Bader charges", "method": {"name": "r²SCAN, with Bader's analysis of the density", "program": "our DFT code", "known_error": "In our tests on over 100 crystals, our DFT code's and VASP's mean charges of an element differed by 0.01 e in the median, and by about 0.3 e at most, in perchlorates, where our DFT code's match a calculation with all the electrons."}, "notes": ["A Bader charge is not an oxidation state: in a salt it's usually smaller, and in an alloy it also counts how the atoms share the space.", "Our own script averages the atoms' charges, and gives any maximum of the density on a bond between two like atoms of a non-metal or metalloid to those atoms.", "Electrons between the atoms, as in an electride, count as an atom's unless the density has a maximum there.", "The values leave out spin–orbit coupling."], "values": {"mean_charges_e": {"Sr": 1.39, "Hf": 1.41, "Zn": -0.7}, "mean_basin_volumes_Å3": {"Sr": 21.1, "Hf": 15.8, "Zn": 21.4}}, "structure": {"cell": {"a": 4.357, "c": 7.459}, "sites": [["Sr", "1a", 0, 0, 0], ["Hf", "1b", 0, 0, 0.5], ["Zn", "4h", "1/3", "2/3", 0.3146]], "relaxed_in": "r²SCAN", "starting_structure": "a guess, made by putting other elements into another crystal's structure, and relaxing or resizing it with learned potentials"}, "ground_state": {"method": "r²SCAN", "program": "our DFT code", "energy_above_hull_meV_per_atom": 0, "magnetic_order": "none"}, "run_times": {"this_property": ["Our DFT code, r²SCAN single point with Bader charges (6 atoms, 1,008 k-points): 19 s on 4 vCPUs (AMD EPYC)."]}}